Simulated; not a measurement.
{"material": "Pbam Y₄C₅(010) on Fm-3m LaAs(100)", "family": "metals on semiconductors and insulators", "design": {"substrate": "LaAs", "film": "Y4C5", "fit": 1}, "method": "Our DFT code. r²SCAN+rVV10 with PAW at 480 eV and a dipole correction, on two stoichiometric slabs that meet at one interface, in vacuum. A metal's slab is about 12 Å thick, and another's about 18 to 22 Å, or less in the densest crystals. The learned potential PET-MAD, with D3, thins the strained film, relaxes each slab's far face, and searches the placings of a few stored endings. It moves a magnetic metal, and some other magnets, only as a whole, and those thin as a usual metal does. For up to three pairs of endings, DFT then relaxes up to 6 Å on each side of the interface, with the rest of the film rigid, and the same atoms of each slab alone. The values are those of the pair with the highest work of separation less the cost of its two cuts, which is the potential's less what the bare slabs gain in DFT. Band edges are the unstrained bulk crystals' in HSE06, plus spin–orbit shifts from r²SCAN in VASP where an element is as heavy as Cu (in a magnet, only with Se, Br, Te or I). They are lined up by the atoms' potentials in each slab's middle, and followed to the interface along any field there. Where a metal's carriers enter r²SCAN's own bands, they are read just behind the relaxed atoms. The crystals were relaxed once beforehand in VASP's r²SCAN+rVV10, and PET-MAD ranked their faces.", "check_against_measurements": {"summary": "The barriers were compared with published measurements on 249 pairs, whatever face was measured and with a pair's two barriers related by its measured gap, and were 0.45 eV off for electrons and 0.53 for holes (root mean square), with the largest misses on wide gaps. Their differences between two substrates under one metal beat predicting none, though for electrons only narrowly without the gaps of over 5 eV, but those between two metals on one substrate didn't: they were 0.44 eV off against 0.38, though 70% of those measured at 0.2 eV or more had the right sign. The works were compared with those of 62 pairs, mostly from liquid drops on ceramics or glass and then raised by 28% (the median by which the solid metals' calculated surface energies exceed their liquids' measured surface tensions), and were 0.76 J/m² too high on average, most of all on nitrides, SiC and diamond, and their differences were worse than predicting none (1.04 against 0.54 J/m²). The dipole is unchecked. Where two metals' barriers were calculated to differ by 0.65 eV or more, the measured difference was typically a third of that, so a ranking of metals is the calculation's, and may not hold in real contacts. The 25 electron barriers that were calculated at 0.6 eV or less, with 1.5 eV or more for holes, were 0.5 eV too low on average. About a fifth of the library was added after this comparison: most of its magnets, ordered alloys and semimetals, every crystal of over 24 atoms, and those with Pr, Nd or a noble gas. Eleven electron barriers with those metals, seven of them Cr's, were then 0.77 eV off, or 0.43 without Cr on BN, which was 2.2 eV too low. Three more were stopped unfinished.", "properties": {"electron barrier": {"bar": "missed, with an error in a change of substrate of 0.63 eV, against a bar of 0.40 and 1.31 for predicting no change", "least_change_taken_as_resolved": "0.65 eV"}, "hole barrier": {"bar": "missed, with an error in a change of substrate of 0.80 eV, against a bar of 0.40 and 1.71 for predicting no change", "least_change_taken_as_resolved": "0.8 eV"}}, "failed": {"a barrier's change between two metals on one substrate": "an error of 0.44 eV, against a bar of 0.40 and 0.38 for predicting no change", "work of separation": "an error in a change of 1.04 J/m², against a bar of 0.45 and 0.54 for predicting no change"}}, "known_limit": "Against measurements of liquid metals on crystals with a gap, this method's works of separation did worse than predicting no change. They are those of ideal, clean faces, and can be many times the measured ones, above all on diamond, SiC and nitrides. Our DFT code often warns that a k-mesh, which is shifted off Γ, lacks the crystal's symmetry. For 107 bulk crystals with that warning, the HSE06 gaps were within 0.1 eV of VASP's. Its effect on the slabs is untested.", "no_result": "LaAs has no gap in HSE06 with spin–orbit coupling.", "run_times": ["r²SCAN+rVV10 potentials and edges of a bulk crystal in our DFT code (2 atoms): 5 s on 16 vCPUs (AMD EPYC).", "HSE06 band edges of a bulk crystal in our DFT code (2 atoms): 5 s on 16 vCPUs (AMD EPYC).", "structure search with the learned potential PET-MAD and D3 (186 atoms): 394 s on 16 vCPUs (AMD EPYC)."]}